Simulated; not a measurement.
{"series": "Interstitials at the extrinsic stacking fault on (1 1 1) in zinc-blende GaAs", "what_changes": "the guest", "about": "These values are gathered from the members' own records, and the series may have further members that aren't given here. A pair of members is compared in the methods that have both. The methods disagree on it if two put it in opposite orders, each by more than any stated margin, and it's otherwise too close to tell if one is within that margin. Signs are counted likewise. A percentage is null where the mean size is within the margin. Agreement between methods doesn't show that they're right.", "quantities": [{"quantity": "the segregation energy on the lowest site found in or beside the fault, in eV", "methods_and_checks": [{"for": ["interstitial H, at a charge of +1", "interstitial Li, at a charge of +1", "interstitial Na, at a charge of +1", "interstitial Cu, at a charge of +1"], "about": "Each energy is against a site far from the fault, and is negative where the fault binds the guest. The fault is polar: in r²SCAN an electron's potential energy steps by +0.003 eV across it, as the height rises towards the cation face. So a positive guest lies 0.003 eV higher anywhere below the fault, until free carriers screen the step. Its energies are shifted to count from the crystal on the other side, with the repeated cell's own field taken out. Every method takes r²SCAN's step, so they agree more than they otherwise would. r²SCAN relaxed a member in VASP 6.6.1, with plane waves and PAW, and any other functional is a single point on that structure, scaled to its own volume but for HSE06, which had one k-point and adds r²SCAN's change from that to its mesh. No segregation energy has been checked against a measurement. Any checks and tests that are quoted were made in another program, our DFT code, on like cells. On 33 cases in semiconductors, the two programs' segregation energies differed on average by 0.005 eV (2%) in r²SCAN and 0.004 (2%) in HSE06, and at most by 0.04 of 1.5 eV."}, {"for": ["interstitial He, neutral"], "about": "Each energy is against a site far from the fault, and is negative where the fault binds the guest. r²SCAN relaxed a member in VASP 6.6.1, with plane waves and PAW, and any other functional is a single point on that structure, scaled to its own volume but for HSE06, which had one k-point and adds r²SCAN's change from that to its mesh. No segregation energy has been checked against a measurement. Any checks and tests that are quoted were made in another program, our DFT code, on like cells. On 33 cases in semiconductors, the two programs' segregation energies differed on average by 0.005 eV (2%) in r²SCAN and 0.004 (2%) in HSE06, and at most by 0.04 of 1.5 eV."}], "members": [{"member": "interstitial H, at a charge of +1", "r2SCAN": -0.055, "HSE06": -0.05, "PBEsol": -0.058}, {"member": "interstitial He, neutral", "r2SCAN": -0.19, "HSE06": -0.189, "PBEsol": -0.173}, {"member": "interstitial Li, at a charge of +1", "r2SCAN": -0.021, "HSE06": -0.022, "PBEsol": -0.022}, {"member": "interstitial Na, at a charge of +1", "r2SCAN": -0.435, "HSE06": -0.443, "PBEsol": -0.419}, {"member": "interstitial Cu, at a charge of +1", "r2SCAN": -0.051, "HSE06": 0.035, "PBEsol": 0.0}], "agreement": {"margin": 0.01, "all methods": {"on_each_member's_sign": {"agree": 4, "disagree": 1}, "on_each_pair's_order": {"agree": 8, "disagree": 1, "too_close_to_tell": 1}}, "HSE06 against r2SCAN": {"on_each_member's_sign": {"agree": 4, "disagree": 1}, "on_each_pair's_order": {"agree": 8, "disagree": 1, "too_close_to_tell": 1}, "mean_difference": 0.0166, "mean_absolute_difference_as_percent_of_the_mean_size": 13.4, "mean_absolute_difference_in_changes_between_members_as_percent_of_their_mean_size": 20.1}, "PBEsol against r2SCAN": {"on_each_member's_sign": {"agree": 4, "disagree": 0, "too_close_to_tell": 1}, "on_each_pair's_order": {"agree": 8, "disagree": 1, "too_close_to_tell": 1}, "mean_difference": 0.016, "mean_absolute_difference_as_percent_of_the_mean_size": 11.7, "mean_absolute_difference_in_changes_between_members_as_percent_of_their_mean_size": 13.0}}}]}